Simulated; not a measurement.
{"property": "how strain changes a point defect's energies", "host": "zinc-blende InP", "formula": "InP", "defect": "Cd on a site of In paired with Sn on a site of In", "symbol": "Cd_In–Sn_In", "method": "Plane-wave PAW DFT, in a supercell of 256 sites with one k-point away from Γ, Gaussian smearing of 0.01 eV and no symmetry, at 0 K and without vibrations, dispersion or spin–orbit coupling. Each charge starts from its own lowest site, structure and spin, which a search of many sites, rebonded shapes and random moves had found in r²SCAN and HSE06, without strain and with an older build. HSE06 relaxed the atoms to 0.005 eV/Å without strain, and to 0.01 at each strain of the series. DD-r²SCAN and r²SCAN each moved the atoms again, without strain. Each method has its own lattice and elastic constants, and its cutoff's middle is 390 eV in HSE06, 450 eV in DD-r²SCAN and 450 eV in r²SCAN. DD-r²SCAN is a dielectric-dependent global hybrid on r²SCAN, whose 10.3% of exact exchange is the inverse of r²SCAN's optical permittivity. Each relaxed cell was searched for lower electronic states. A strained one starts from the unstrained structure and magnetic order, so another form may come lower under strain. Dipoles come from the stress less the perfect supercell's, averaged over the defect's own symmetry.", "known_error": "Against measurements, and as a share of their mean size, HSE06 missed the volumes of 12 dopants in Si, Ge, GaAs and diamond by 20% on average, the pressure shifts of 16 levels in Si, Ge, GaAs and InP by 19%, and the traceless dipoles of 6 defects in Si and diamond by 26%, with every clear sign right. Most of those levels' shifts are largely the band's own. No other host was checked, and so no oxide or nitride.", "definitions": "Strain and stress are positive in tension. The conventional cell's a lies along x and its b in the plane of x and y, and tensors are listed as xx, yy, zz, yz, xz and xy. The elastic dipole is minus the formation energy's slope in the strain, with the atoms' chemical potentials fixed. The relaxation volume is that energy's slope in the pressure, where 1 Å³ is 6.24 meV/GPa. It's the crystal's change of volume at a fixed number of sites. An atom's listed neighbours are only its nearest, and may leave out bonds that are over about a tenth longer. Under biaxial strain the crystal is a film on the named plane with a free face, and under uniaxial stress a bar along the named direction with free sides, both by linear elasticity. Slopes are for the printed orientation under each equivalent plane or direction. The series takes at each sign the one that lowers the energy most, as if the defect could turn.", "notes": [], "host_crystal": {"space_group": "F-43m", "a_b_c_Å": {"HSE06": [5.902, 5.902, 5.902], "DD-r²SCAN": [5.892, 5.892, 5.892], "r²SCAN": [5.907, 5.907, 5.907]}, "volume_per_atom_Å3": {"HSE06": 25.7, "DD-r²SCAN": 25.57, "r²SCAN": 25.76}, "bulk_modulus_GPa": {"HSE06": 69, "DD-r²SCAN": 71, "r²SCAN": 68}, "elastic_constants_in_HSE06_GPa": {"C11": 100, "C12": 54, "C44": 47}, "band_gap_eV": {"HSE06": 1.36, "DD-r²SCAN": 1.53, "r²SCAN": 1.03}, "gap_under_pressure_meV_per_GPa": {"HSE06": 88.5, "DD-r²SCAN": 87.7, "r²SCAN": 85.5}}, "states": [{"charge": 0, "net_spin_μB": 0, "structure_in_HSE06": {"point_group_within_0.04_Å": "m", "in_words": "One Sn has 4 P at 2.50 to 2.54 Å, and lies on a site of In, which in the perfect crystal has 4 neighbours at a mean 2.56 Å. One Cd has 4 P at 2.55 to 2.60 Å, and lies on a site of In, which in the perfect crystal has 4 neighbours at a mean 2.56 Å.", "nearest_atoms_Å": ["Sn -1.48 -1.48 -0.03", "Cd 1.48 1.48 0.03", "P -0.03 -0.03 -1.46", "P -0.02 -2.94 1.46", "P -2.94 -0.02 1.46", "P -2.96 -2.96 -1.46", "P 2.96 -0.01 1.48", "P -0.01 2.96 1.48", "P 2.94 2.94 -1.48"]}, "Bader_charges_and_volumes_in_HSE06": "Sn +1.08 e and 22.5 Å³; Cd +0.64 e and 21.8 Å³; the perfect host's In +0.99 e and 21.4 Å³; the perfect host's P -0.99 e and 30.0 Å³", "elastic_dipole_eV": {"HSE06": [0.0, 0.0, -0.1, 0.0, 0.0, 0.0], "DD-r²SCAN": [0.0, 0.0, -0.2, 0.0, 0.0, 0.0], "r²SCAN": [0.0, 0.0, -0.2, 0.0, 0.0, 0.0]}, "relaxation_volume_Å3": {"HSE06": 0.0, "DD-r²SCAN": -0.1, "r²SCAN": -0.2}, "slopes_of_the_formation_energy": {"meV_per_%_of_biaxial_strain": {"(0 0 1)": {"HSE06": -2, "DD-r²SCAN": -2, "r²SCAN": -1}, "(0 1 0), (1 0 0)": {"HSE06": 1, "DD-r²SCAN": 2, "r²SCAN": 2}}, "meV_per_%_of_strain_under_uniaxial_stress": {"[1 1 0], [1 -1 0]": {"HSE06": -1, "DD-r²SCAN": -1, "r²SCAN": -1}, "[1 0 -1], [0 1 1], [0 1 -1], [1 0 1]": {"HSE06": 1, "DD-r²SCAN": 1, "r²SCAN": 1}}}}], "agreement_of_the_methods": "Each of the defect's volumes and slopes has 3 methods. All are close to zero in every method.", "series_in_HSE06": {"hydrostatic_pressure": {"volume_change_%": [-1.5, 0.0, 1.5], "pressure_GPa": [1.08, 0.0, -1.0], "band_gap_eV": [1.456, 1.364, 1.272], "charge_0": {"change_in_formation_energy_meV": [-1, 0, 0], "mean_distance_from_Sn_to_its_4_nearest_P_Å": [2.521, 2.532, 2.544], "mean_distance_from_Cd_to_its_4_nearest_P_Å": [2.55, 2.565, 2.58]}}, "biaxial_strain_on_(0 0 1)_unless_another_is_named": {"strain_%": [-2.0, -1.0, 0.0, 1.0, 2.0], "stress_GPa": [-2.05, -0.99, 0.0, 0.94, 1.82], "volume_change_per_unit_strain": 0.93, "band_gap_eV": [1.398, 1.384, 1.364, 1.24, 1.119], "charge_0": {"plane": ["(0 1 0)", "(0 1 0)", null, "(0 0 1)", "(0 0 1)"], "change_in_formation_energy_meV": [-6, -2, 0, -3, -8], "mean_distance_from_Sn_to_its_4_nearest_P_Å": [2.518, 2.525, 2.532, 2.539, 2.546], "mean_distance_from_Cd_to_its_4_nearest_P_Å": [2.548, 2.556, 2.565, 2.575, 2.585]}}, "uniaxial_stress_along_[1 1 0]_unless_another_is_named": {"strain_%": [-1.0, 0.0, 1.0], "stress_GPa": [-0.97, 0.0, 0.94], "volume_change_per_unit_strain": 0.46, "band_gap_eV": [1.339, 1.364, 1.302], "charge_0": {"direction": ["[1 0 -1]", null, "[1 1 0]"], "change_in_formation_energy_meV": [-1, 0, -2], "mean_distance_from_Sn_to_its_4_nearest_P_Å": [2.529, 2.532, 2.535], "mean_distance_from_Cd_to_its_4_nearest_P_Å": [2.561, 2.565, 2.57]}}}, "run_times": ["HSE06 relaxation and search for lower states of the perfect supercell, in the DFT code (256 atoms): 72 s on one H200.", "HSE06 relaxation and search for lower states, in the DFT code (256 atoms): 69 s on one H100.", "HSE06 relaxations and searches for lower states under strain of the perfect supercell, in the DFT code, 4 runs (256 atoms): 112 to 225 s each on one H200.", "HSE06 relaxations and searches for lower states under strain of the perfect supercell, in the DFT code (256 atoms): 220 s on one H100.", "HSE06 relaxations and searches for lower states under strain, in the DFT code (256 atoms): 499 s on one H100.", "DD-r²SCAN relaxation and search for lower states of the perfect supercell, in the DFT code (256 atoms): 83 s on one H200.", "DD-r²SCAN relaxation and search for lower states, in the DFT code (256 atoms): 95 s on one H100.", "r²SCAN relaxation and search for lower states of the perfect supercell, in the DFT code (256 atoms): 167 s on 32 vCPUs (AMD EPYC).", "r²SCAN relaxation and search for lower states, in the DFT code (256 atoms): 332 s on 32 vCPUs (AMD EPYC 9755)."]}